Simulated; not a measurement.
{"property": "wetting of a surface by a metal: the energies of its first pseudomorphic layers", "metal": "Mo", "substrate": "Os(0001)", "series": ["Whole layers on Os(0001), by the metal", "Whole layers of Mo, by the substrate"], "slab": "The slab was cut from the bulk crystal, and its lowest 2 atoms are held. Its cell has 8 atoms.", "method": "Plane-wave PAW DFT, with a dipole correction, a 17×17 k-mesh and 0.15 eV of Gaussian smearing, from which the energies are extrapolated to none. r²SCAN+rVV10 (cutoff 570 eV) chose the structures. PBEsol (420 eV), rev-vdW-DF2 (420 eV) and RPBE (420 eV) relaxed those again wherever they give a value, with no wider search. Each of these has its own lattice constant, with r²SCAN+rVV10's c/a. In the DFT code each final energy had a search for lower electronic states with collinear spins, which doesn't try every magnetic order. There is no spin–orbit, zero-point or thermal term, and no vibrations were calculated. The free atom is in each method's lowest state, which needn't be the real atom's.", "search": "Each layer has one atom in the face's smallest cell. It was relaxed from each deep hollow of the best stack so far. Each method then relaxed the best again from a shifted start with no symmetry, while the other places may be saddles. The buried layer began as the first, with its atom and the substrate's top one swapped. The face's smallest cell allows nothing with a longer period, such as a slightly denser or looser layer, a dislocation, a ripple, or an alloy or antiferromagnetic order within a layer, any of which could lie lower. The clean face is unreconstructed too, which favours wetting where the real one reconstructs.", "definitions": "A layer's energy is the best stack's with it less the best without it, for each atom, over the unstrained bulk metal. If the first is negative, a whole layer is lower than large islands on this bare surface, so the metal wets it in equilibrium. If it's positive, this pseudomorphic layer alone doesn't wet.", "known_errors": "This method missed our own mark against measurements. In r²SCAN+rVV10 the first layer's sign gave the observed growth in 29 of 35 pairs, and wrongly said 'wets' in 1 and 'does not wet' in 5, while guessing that metals alone are wetted gets 29. Most of the latter misses are cobalt's. Real growth needn't be in equilibrium, and no nitride or carbide was among those pairs. On twelve of their own faces, metals' layers, which should be zero, were within 0.04 eV of it (about 1% of their cohesive energies). The smallest cell can hold a layer that isn't stable. Growing a stack layer by layer can miss a lower one. ", "layers'_energies_over_the_bulk_metal_eV": {"layer 1": {"r²SCAN+rVV10": 0.03, "PBEsol": 0.0, "rev-vdW-DF2": 0.01, "RPBE": 0.04}, "layer 2": {"r²SCAN+rVV10": 0.38, "PBEsol": 0.35, "rev-vdW-DF2": 0.32, "RPBE": 0.33}, "layer 3": {"r²SCAN+rVV10": 0.41, "PBEsol": 0.37, "rev-vdW-DF2": 0.36, "RPBE": 0.36}}, "agreement_on_the_sign": {"layer 1": "too close to tell, as a value is within 0.04 eV of zero", "layer 2": "all 4 methods agree", "layer 3": "all 4 methods agree"}, "first_layer's_change_of_the_surface_energy_J_per_m2": {"r²SCAN+rVV10": 0.07, "PBEsol": -0.01, "rev-vdW-DF2": 0.01, "RPBE": 0.1}, "first_layer's_binding_against_free_atoms_eV": {"r²SCAN+rVV10": 5.96, "PBEsol": 7.12, "rev-vdW-DF2": 6.75, "RPBE": 5.61}, "first_layer_buried_under_the_substrate's_top_layer_over_lying_on_it_eV": {"r²SCAN+rVV10": -0.1, "PBEsol": -0.1, "rev-vdW-DF2": -0.13, "RPBE": -0.15}, "free_atom's_unpaired_electrons": {"r²SCAN+rVV10": 6.0, "PBEsol": 6.0, "rev-vdW-DF2": 6.0, "RPBE": 6.0}, "bulk_metal_cohesive_energy_eV": {"r²SCAN+rVV10": 5.99, "PBEsol": 7.12, "rev-vdW-DF2": 6.76, "RPBE": 5.65}, "in_r²SCAN+rVV10": {"surface_cell_ang": [[2.731, 0.0], [1.365, 2.365]], "bulk_metal": "bcc, with a = 3.143 Å", "principal_strains_of_the_layers_percent": {"against its own bcc (110)": [6.4, -13.1], "against fcc (111) at the same volume per atom": [-2.5, -2.5]}, "clean_slab": {"work_function_eV": 5.43}, "with 1 layer": {"neighbours_beneath_from_the_first_layer_up": ["3 Os at 2.67 Å, and straight above Os at a depth of 4.35 Å"], "top_layer's_other_places_over_this_one_eV": {"3 Os at 2.70 Å": 0.1}, "bader_charges_from_the_first_layer_up_e": [0.24], "Hirshfeld_moments_from_the_first_layer_up_muB": [0.0], "top_layer's_d_band_centre_within_-10_to_8_eV_of_the_Fermi_level_eV": 0.0, "work_function_eV": 5.08, "atoms_ang": ["Os 0.000 0.000 2.000", "Os 2.731 1.577 4.155", "Os 0.000 0.000 6.295", "Os 2.731 1.577 8.464", "Os 0.000 0.000 10.624", "Os 2.731 1.577 12.768", "Os 0.000 0.000 14.907", "Os 2.731 1.576 17.105", "Mo 4.096 2.365 19.259"]}, "with 2 layers": {"neighbours_beneath_from_the_first_layer_up": ["3 Os at 2.73 Å, and straight above Os at a depth of 4.39 Å", "1 Mo at 2.63 Å, 1 Mo at 2.98 Å and 1 Mo at 2.99 Å"], "top_layer's_other_places_over_this_one_eV": {"3 Mo at 2.88 Å, and straight above Os at a depth of 4.61 Å": 0.03}, "bader_charges_from_the_first_layer_up_e": [0.33, -0.06], "Hirshfeld_moments_from_the_first_layer_up_muB": [0.0, 0.0], "top_layer's_d_band_centre_within_-10_to_8_eV_of_the_Fermi_level_eV": 0.05, "work_function_eV": 5.11, "atoms_ang": ["Os 0.000 0.000 2.000", "Os 2.731 1.577 4.155", "Os 0.000 0.001 6.297", "Os 2.732 1.578 8.466", "Os 0.002 0.002 10.619", "Os 2.733 1.579 12.769", "Os 0.000 0.005 14.915", "Os 2.739 1.578 17.078", "Mo 4.103 2.370 19.309", "Mo 6.461 4.157 21.669"]}, "with 3 layers": {"neighbours_beneath_from_the_first_layer_up": ["1 Os at 2.72 Å, 1 Os at 2.73 Å and 1 Os at 2.74 Å, and straight above Os at a depth of 4.39 Å", "1 Mo at 2.76 Å, 1 Mo at 2.83 Å and 1 Mo at 3.23 Å", "1 Mo at 2.56 Å and 1 Mo at 2.88 Å"], "bader_charges_from_the_first_layer_up_e": [0.29, 0.03, -0.05], "Hirshfeld_moments_from_the_first_layer_up_muB": [0.0, 0.0, 0.0], "top_layer's_d_band_centre_within_-10_to_8_eV_of_the_Fermi_level_eV": 0.01, "work_function_eV": 5.17, "atoms_ang": ["Os 0.000 0.000 2.000", "Os 2.731 1.577 4.155", "Os 0.000 0.000 6.296", "Os 2.730 1.575 8.465", "Os 0.000 -0.003 10.619", "Os 2.730 1.575 12.769", "Os -0.002 0.000 14.914", "Os 2.729 1.573 17.079", "Mo 4.104 2.342 19.303", "Mo 6.763 4.469 21.727", "Mo 7.819 5.804 24.053"]}, "with the buried layer": {"top_atoms_ang": ["Os 2.727 1.579 12.771", "Os -0.004 0.002 14.901", "Mo 2.725 1.580 17.227", "Os 4.090 2.368 19.314"]}}, "run_times": ["r²SCAN+rVV10 relaxation of a bulk metal in the DFT code, 2 runs (1 to 2 atoms): 11 to 18 s each on 8 vCPUs (AMD EPYC).", "r²SCAN+rVV10 relaxation of a clean slab (8 atoms): 87 s on 16 vCPUs (AMD EPYC).", "r²SCAN+rVV10 relaxation of whole layers, with the search for lower states, in the DFT code, 8 runs (9 to 11 atoms): 165 to 680 s each on 8 vCPUs (AMD EPYC).", "r²SCAN+rVV10 relaxation of whole layers from a shifted start, with no symmetry, in the DFT code, 4 runs (9 to 11 atoms): 72 to 160 s each on 8 vCPUs (AMD EPYC).", "PBEsol relaxation of a bulk metal in the DFT code, 2 runs (1 to 2 atoms): 7 to 9 s each on 8 vCPUs (AMD EPYC).", "PBEsol relaxation of a clean slab (8 atoms): 6 s on 16 vCPUs (AMD EPYC).", "PBEsol relaxation of whole layers, with the search for lower states, in the DFT code, 4 runs (9 to 11 atoms): 80 to 119 s each on 8 vCPUs (AMD EPYC).", "PBEsol relaxation of whole layers from a shifted start, with no symmetry, in the DFT code, 4 runs (9 to 11 atoms): 33 to 68 s each on 8 vCPUs (AMD EPYC).", "rev-vdW-DF2 relaxation of a bulk metal in the DFT code, 2 runs (1 to 2 atoms): 7 to 17 s each on 8 vCPUs (AMD EPYC).", "rev-vdW-DF2 relaxation of a clean slab (8 atoms): 6 s on 16 vCPUs (AMD EPYC).", "rev-vdW-DF2 relaxation of whole layers, with the search for lower states, in the DFT code, 4 runs (9 to 11 atoms): 84 to 132 s each on 8 vCPUs (AMD EPYC).", "rev-vdW-DF2 relaxation of whole layers from a shifted start, with no symmetry, in the DFT code, 4 runs (9 to 11 atoms): 36 to 120 s each on 8 vCPUs (AMD EPYC).", "RPBE relaxation of a bulk metal in the DFT code, 2 runs (1 to 2 atoms): 7 to 9 s each on 8 vCPUs (AMD EPYC).", "RPBE relaxation of a clean slab (8 atoms): 6 s on 16 vCPUs (AMD EPYC).", "RPBE relaxation of whole layers, with the search for lower states, in the DFT code, 4 runs (9 to 11 atoms): 76 to 186 s each on 8 vCPUs (AMD EPYC).", "RPBE relaxation of whole layers from a shifted start, with no symmetry, in the DFT code, 4 runs (9 to 11 atoms): 41 to 92 s each on 8 vCPUs (AMD EPYC, Intel Xeon).", "r²SCAN+rVV10 single point of a clean slab, with the search for lower states, in the DFT code (8 atoms): 70 s on 16 vCPUs (AMD EPYC).", "r²SCAN+rVV10 states of a free atom in the DFT code (1 atoms): 34 s on 8 vCPUs (AMD EPYC).", "PBEsol single point of a clean slab, with the search for lower states, in the DFT code (8 atoms): 37 s on 16 vCPUs (AMD EPYC).", "PBEsol states of a free atom in the DFT code (1 atoms): 10 s on 8 vCPUs (AMD EPYC).", "rev-vdW-DF2 single point of a clean slab, with the search for lower states, in the DFT code (8 atoms): 38 s on 16 vCPUs (AMD EPYC).", "rev-vdW-DF2 states of a free atom in the DFT code (1 atoms): 18 s on 8 vCPUs (AMD EPYC).", "RPBE single point of a clean slab, with the search for lower states, in the DFT code (8 atoms): 37 s on 16 vCPUs (AMD EPYC).", "RPBE states of a free atom in the DFT code (1 atoms): 9 s on 8 vCPUs (AMD EPYC)."]}